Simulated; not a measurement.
{"material": "P4mm BaTiO₃(100) on P4/nmm CaHBr(001)", "family": "junctions of semiconductors and insulators", "design": {"substrate": "CaHBr", "film": "BaTiO3", "fit": 1}, "method": "One abrupt interface between two stoichiometric slabs in vacuum, at 0 K, with the film strained to the substrate. The bulk runs that line the slabs up are on that build too, but HSE06's edges are from an earlier one, and keep the places that they have there against the middle of r²SCAN+rVV10's gap. Indices are on the axes of each space group's standard setting. Each crystal was relaxed beforehand in r²SCAN+rVV10 in VASP. The learned potential PET-MAD ranked its faces and endings, and with D3 chose the arrangement, and but for magnetic metals and some other magnets set the film's thinning and inner displacements and each slab's far face, which DFT at first holds as they are. On earlier builds of our DFT code (PAW, 480 eV, dipole correction), r²SCAN+rVV10 first relaxed up to 6 Å on each side of the interface, and the same atoms of each slab alone, for up to three pairs of endings. The reported pair is the one that then had the highest work of separation less the cost of its two cuts, which is the potential's. Our DFT code's own optimiser moved every atom of the film, in the joined cell and alone, and the substrate's outer layers in the joined cell. The bare substrate stayed as it was. Band edges are those of the unstrained bulk crystals in HSE06, plus any spin–orbit shift, lined up by the atoms' potentials in each slab's middle, and followed to the interface along any field there. The spin–orbit shifts of CaHBr and BaTiO₃ are from r²SCAN in VASP.", "check_against_measurements": {"summary": "The valence offsets were compared with published measurements on 103 pairs, whatever face was measured, and the conduction offsets on 40, many of them derived from measured gaps. They were 0.91 and 0.93 eV off (root mean square). Half of the valence offsets were within 0.38 eV, but 19 missed by over 1 eV, and the worst by 3.9 eV. Sorted afterwards, those with a face that is said to be made neutral by a partly filled plane, or with a warning of a field, did no better than predicting no change, and those with a gap of over 6 eV were about 1.2 eV off. The work and the dipole are unchecked. About a fifth of the library was added after this comparison: most of its magnets, ordered alloys and semimetals, every crystal of over 24 atoms, and those with Pr, Nd or a noble gas.", "properties": {"valence offset": {"bar": "missed, with a mean error in a change of 0.92 eV, against a bar of 0.35 and 1.76 for predicting no change", "least_change_taken_as_resolved": "0.95 eV"}, "conduction offset": {"bar": "missed, with a mean error in a change of 0.70 eV, against a bar of 0.35 and 1.42 for predicting no change", "least_change_taken_as_resolved": "0.95 eV"}}}, "warnings": ["Nothing tests how far the two crystals would react in time, or whether this interface could be grown. Other faces, endings or oxygen contents can give very different values."], "caution": "Some of these results are doubtful; see the notes after them.", "substrate": {"formula": "CaHBr", "space_group": "P4/nmm", "lattice_lengths_A": [3.84, 3.84, 7.88], "face": "(001)", "cells_in_the_ending": 1, "outer_planes_before_relaxing": "Br, Ca at 1.3 Å, H₂ at 2.6 Å", "on_the_relaxed_bare_face": "each element's outermost atom lies at a depth of 0.0 Å for Br, 1.4 Å for Ca and 2.6 Å for H", "hse06_gap_eV": 5.15, "r2scan_rvv10_gap_without_spin_orbit_coupling_eV": 4.44, "spin_orbit_coupling_included": true, "bare_ionisation_energy_eV": 7.43, "bare_electron_affinity_eV": 2.28}, "film": {"formula": "BaTiO3", "space_group": "P4mm", "lattice_lengths_A": [3.976, 3.976, 4.038], "face": "(100)", "cells_in_the_ending": 1, "outer_planes_before_relaxing": "TiO₂, BaO at 2.0 Å", "on_the_relaxed_bare_face": "each element's outermost atom lies at a depth of 0.0 Å for O, 0.1 Å for Ti and 2.0 Å for Ba", "note": "The lattice lengths are the unstrained crystal's, and the bare levels the strained film's.", "hse06_gap_eV": 3.28, "r2scan_rvv10_gap_without_spin_orbit_coupling_eV": 2.21, "spin_orbit_coupling_included": true, "bare_ionisation_energy_eV": 7.45, "bare_electron_affinity_eV": 4.16}, "fit": "1 cell of BaTiO₃(100) on 1 of CaHBr(001), with [001] along [100], in 14.7 Å² and 43 atoms; the film is strained by −3.4% and −4.9% in the plane, and started at +8.2% along its normal", "values": {"valence_offset_eV": 0.92, "conduction_offset_eV": -0.95, "work_of_separation_J_per_m2": 0.47, "shortest_distance_across_A": 2.93, "interface_dipole_eV": 0.94, "alignment": "straddling (type I), with the lower conduction edge in BaTiO₃ and the higher valence edge in BaTiO₃"}, "standard_errors": {}, "definitions": {"valence_offset_eV": "The film's valence edge less the substrate's.", "conduction_offset_eV": "The film's conduction edge less the substrate's.", "work_of_separation_J_per_m2": "The energy to part the interface into two relaxed slabs, with the film still strained.", "shortest_distance_across_A": "The shortest distance between an atom of the substrate and one of the film.", "interface_dipole_eV": "How far joining raises the film's levels against the substrate's, from where a common vacuum level puts them."}, "search": ["the learned potential PET-MAD, with D3's dispersion, relaxed 32 placings of 2 pairs of endings, and has a work of separation of 0.50 J/m² for this one", "CaHBr ends, before relaxing and in one cell of its face, in Br, Ca at 1.3 Å, H₂ at 2.6 Å", "BaTiO₃ ends, before relaxing and in one cell of its face, in TiO₂, BaO at 2.0 Å"], "other_endings": ["ranked 0.41 J/m² behind, while the films were nearly rigid, was the pair with BaTiO₃ ending in BaO, TiO₂ at 2.0 Å", "only the first pair of endings had its film freed, so the others' values aren't given"], "bonding": "shortest distance across 2.93 Å (Ti–Br, the film's atom first); contacts within 1.17 times their covalent radii and 0.7 Å of both atoms' shortest: Ti–Br 6.8 per nm² at 2.93 Å", "structure": {"cell_A": [[3.84, 0.0, 0.0], [0.0, 3.84, 0.0], [0.0, 0.0, 56.0]], "symbols": "Br Ca H H Ca Br Br Ca H H Ca Br Br Ca H H Ca Br Ba O Ti O O Ba O Ti O O Ba O Ti O O Ba O Ti O O Ba O Ti O O", "substrate_atoms": 18, "positions_from_the_learned_potential_A": [[1.92, 0.0, 6.7], [3.84, 1.92, 8.05], [3.84, 0.0, 9.34], [1.91, 1.92, 9.34], [1.91, 0.0, 10.63], [0.0, 1.92, 11.93], [1.92, 0.0, 14.6], [0.0, 1.92, 15.92], [0.0, 0.0, 17.21], [1.92, 1.92, 17.21], [1.92, 0.0, 18.5], [0.0, 1.92, 19.81], [1.92, 0.0, 22.48], [3.84, 1.92, 23.83], [0.0, 0.0, 25.09], [1.92, 1.92, 25.09], [1.92, 3.84, 26.44], [3.84, 1.92, 27.57], [1.93, 0.04, 49.3], [0.0, 1.96, 49.28], [0.0, 1.96, 47.38], [1.93, 1.96, 47.3], [0.01, 0.04, 47.3], [1.93, 0.04, 45.22], [0.01, 1.96, 45.16], [0.01, 1.94, 43.3], [1.92, 2.0, 43.05], [3.83, 0.07, 43.05], [1.93, 0.04, 41.06], [0.0, 1.97, 40.81], [0.01, 1.94, 38.99], [1.92, 2.0, 38.75], [3.83, 0.07, 38.75], [1.93, 0.04, 36.75], [0.0, 1.97, 36.5], [3.84, 1.96, 34.64], [1.92, 1.97, 34.51], [0.0, 0.05, 34.51], [1.93, 0.05, 32.45], [0.0, 1.97, 32.39], [0.01, 1.99, 30.54], [1.92, 1.94, 30.33], [3.84, 0.02, 30.33]], "relaxed_positions_A": [[1.92, 0.0, 6.7], [3.84, 1.92, 8.05], [3.84, 0.0, 9.34], [1.91, 1.92, 9.34], [1.91, 0.0, 10.63], [0.0, 1.92, 11.93], [1.92, 0.0, 14.6], [0.0, 1.92, 15.92], [0.0, 0.0, 17.21], [1.92, 1.92, 17.21], [1.92, 0.0, 18.5], [0.0, 1.92, 19.81], [1.92, 0.0, 22.48], [3.84, 1.92, 23.79], [0.0, -0.0, 25.08], [1.92, 1.92, 25.08], [1.92, 3.84, 26.37], [3.84, 1.92, 27.63], [1.96, 0.01, 48.82], [0.04, 1.92, 48.82], [0.04, 1.93, 46.86], [1.96, 1.92, 46.85], [0.04, 0.0, 46.85], [1.96, 0.0, 44.76], [0.04, 1.92, 44.77], [0.04, 1.92, 42.73], [1.96, 1.92, 42.73], [3.88, 0.0, 42.73], [1.96, 0.0, 40.68], [0.04, 1.93, 40.68], [0.04, 1.92, 38.64], [1.96, 1.93, 38.63], [3.88, 0.01, 38.63], [1.96, 0.0, 36.58], [0.04, 1.92, 36.58], [3.88, 1.92, 34.56], [1.96, 1.93, 34.54], [0.04, 0.01, 34.54], [1.96, 0.0, 32.43], [0.04, 1.92, 32.49], [0.07, 1.93, 30.56], [1.93, 1.92, 30.45], [3.86, -0.01, 30.45]], "largest_force_eV_per_A": 0.027}, "notes_on_the_results": {"warnings": ["The slab of BaTiO₃ carries a field, by which its levels are put 0.20 eV higher at the interface than in its middle. The values are less sure for that.", "In the slab of BaTiO₃, the elements' potentials have shifted from the bulk's by amounts that differ by 0.33 eV, and their mean places its edges.", "Alone, the slab of BaTiO₃ has states deep in its gap, as a face that isn't fully reconstructed does. Its bare levels, the dipole and the work may therefore be far from a real surface's, and so may the line-up where the crystals hardly bond.", "The film is thin, and has vacuum above it, so one under an electrode could keep more polarisation. Where the cell is wide enough, it may have lost its field by splitting into columns that are polarised in opposite directions, in a pattern that depends on the cell and can differ between the joined cell and the film alone. The comparison with measurements had nearly rigid films, and doesn't test a freed one.", "The pairs of endings were ranked with nearly rigid films, and another could come first if its film were freed too. The standard errors don't allow for that, or for a tie."]}, "run_times": ["structure search with the learned potential PET-MAD and D3 (43 atoms): 108 s on 16 vCPUs (AMD EPYC).", "r²SCAN+rVV10 potentials and edges of a bulk crystal in our DFT code, 2 runs (5 to 6 atoms): 5 to 7 s each on 16 vCPUs (AMD EPYC, Intel Xeon).", "HSE06 band edges of a bulk crystal in our DFT code, 2 runs (5 to 6 atoms): 5 to 14 s each on 16 vCPUs (AMD EPYC, Intel Xeon).", "r²SCAN+rVV10 relaxation of a slab in our DFT code, 2 runs (25 to 43 atoms): 104 to 654 s each on 16 vCPUs (AMD EPYC, Intel Xeon).", "r²SCAN+rVV10 single point of a slab in our DFT code, 2 runs (25 to 43 atoms): 108 to 158 s each on 16 vCPUs (AMD EPYC, Intel Xeon).", "r²SCAN+rVV10 relaxation of a slab in our DFT code, 3 runs (18 to 43 atoms): 13 to 177 s each on 16 vCPUs (AMD EPYC).", "r²SCAN+rVV10 single point of a slab in our DFT code, 3 runs (18 to 43 atoms): 10 to 39 s each on 16 vCPUs (AMD EPYC, Intel Xeon).", "r²SCAN+rVV10 single point of a slab in our DFT code, 5 runs (18 to 43 atoms): 42 to 267 s each on 8 vCPUs (AMD EPYC, Intel Xeon).", "potentials and band edges of a bulk crystal in our DFT code, in r²SCAN+rVV10, 2 runs (5 to 6 atoms): 3 to 9 s each on 16 vCPUs (AMD EPYC).", "r²SCAN+rVV10 relaxation of a slab in our DFT code, by its own optimiser, 2 runs (25 to 43 atoms): 60 to 146 s each on 16 vCPUs (Intel Xeon).", "HSE06 band edges of CaHBr, at listed points and over the zone, in our DFT code (6 atoms): 8 s on 16 vCPUs (Intel Xeon).", "HSE06 band edges of BaTiO₃, at listed points and over the zone, in our DFT code (5 atoms): 11 s on 16 vCPUs (AMD EPYC)."]}